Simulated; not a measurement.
{"formula": "Lu2Rh2O7", "space_group": "Fd-3m", "property": "plasma frequency and Fermi velocity", "method": {"name": "r²SCAN", "program": "The DFT code and BoltzTraP2 26.3.1", "known_error": "In our tests on 28 metals, its plasma frequencies missed the measured ones by 13% in the median and were mostly too high, most of all in the magnets Fe and FeSn, at 1.7 and 2.6 times the measured."}, "notes": ["BoltzTraP2 interpolated the bands from 45 irreducible k-points. The sums over the Fermi surface are at 300 K, without spin–orbit coupling. The plasma frequency is Drude's, unscreened. All electrons are taken to have one mean free path λ, which isn't calculated. Correlations that make electrons heavier are left out.", "These are the figures of the magnetic order that is given, and can change much with that order.", "The remaining notes are on the crystal's structure and ground state.", "Without a U, r²SCAN can turn an insulating oxide or halide with moments into a metal.", "r²SCAN can give a metal moments that are too large, or that the real one lacks, and can choose the wrong order."], "caution": "The crystal's structure or ground state is in some doubt; see the notes after the results.", "values": {"plasma_frequency_eV": 1.53, "rms_fermi_velocity_1e5_m_per_s": 1.97, "resistivity_times_mean_free_path_1e-16_ohm_m2": 43.0, "spin_polarisation_of_current_percent": -100}, "structure": {"origin_choice": 2, "cell": {"a": 10.015}, "sites": [["Lu", "16c", 0, 0, 0], ["Rh", "16d", 0.5, 0.5, 0.5], ["O", "8a", 0.125, 0.125, 0.125], ["O", "48f", 0.4119, 0.125, 0.125]], "relaxed_in": "r²SCAN", "starting_structure": "a guess, made by putting other elements into another crystal's structure, and relaxing or resizing it with learned potentials"}, "ground_state": {"method": "r²SCAN", "program": "dft", "energy_above_hull_meV_per_atom": 0, "magnetic_order": "ferromagnetic"}, "notes_on_the_results": {"notes": ["The mean plasma frequency is 0.01 eV for the majority spin and 1.53 eV for the minority spin, which add in squares. In these sums the two spins have 0.00 and 0.26 states per eV and atom. With one relaxation time, the current's spin polarisation is 100%, in favour of the minority spin.", "The remaining notes are on the crystal's structure and ground state.", "The Rh ions lie on a symmetry axis and, by a rough count from the net moment, may have their d level partly filled, and no run started from a Jahn–Teller distortion that alternates from ion to ion. So r²SCAN could have missed a gap that needs such a distortion, or an order of the orbitals or charges.", "The ground state leaves out spin–orbit coupling, which is strong on Rh, and can change or remove the moments, and with them the order and any gap."]}, "run_times": {"this_property": ["r²SCAN single point with band energies, 4 runs (22 atoms, 8×8×8 k-mesh, spin-polarised): from 8 s (bands at 20 k-points) to 74 s (bands at 160 k-points) on 16 vCPUs, summing to 3.0 min.", "BoltzTraP2, band interpolation and Boltzmann transport, 2 runs (22 atoms, 13 bands): 6 s (45 irreducible k-points) and 8 s (20 irreducible k-points) on 4 vCPUs (Intel Xeon).", "Together these used 49 vCPU-minutes."]}}